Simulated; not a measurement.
{"reaction": "MoOCl3 + Si2Cl6 → MoO(SiCl3)Cl2 + SiCl4", "what": "Silylation in the gas: Cl on Mo changes places with SiCl3 on the Si of Si2Cl6.", "about": "One reaction of two uncharged molecules in the gas. The first is a precursor for atomic layer or chemical vapour deposition, a fragment of one or the product of its earlier exchanges, and the other a co-reactant, etchant, by-product or radical that it may meet. Such reactions run where doses overlap, and are only analogues of those on a surface. The reaction was listed by rule, so the same pair may react faster in another way, and its molecules may never have been made. Each is taken as a monomer, though some, such as BH3 and many of Al's, dimerise. Formulas show which atoms are joined, and no multiple bonds.", "method": {"program": "PySCF 2.15.1, in Gaussian basis sets with density fitting. Elements beyond Kr have scalar-relativistic core potentials, and lighter ones no relativity.", "search": "The learned potential OrbMol-v2 searched each molecule's shapes, conformers and spins. It sought the path from random guesses with the bonds half made, and by drawing the free molecules together, and followed each saddle down on both sides. Isomers of one complex are taken to interconvert freely.", "structures": "The lowest few forms of each molecule and the lowest path's saddles were relaxed in ωB97X-D3(BJ), in def2-TZVP with def2-SVP on C and H. So were that path's intermediates, and the reactants' complex and the deepest one where the potential binds them by over 34 kJ/mol, in one whole spin. That functional also gave the harmonic vibrations (by finite differences), the dipoles, the Mayer bond orders and the Hirshfeld charges, whose free atoms are spherical, spin-restricted Hartree–Fock ones.", "energies": "Single points on those structures in def2-TZVPD, with no counterpoise correction. ωB97M-V is the main method, and each molecule has the spin that is lowest in it. Open shells are unrestricted, and so is a singlet saddle, pair's complex or molecule with a partly filled d shell, where ωB97X-D3(BJ) finds that lower. Those states were tested for stability only in that functional, from which the others start. The d⁰ molecules of Cr, Ru and Os were tested too, unless a doubt says otherwise, but are taken as open shells only where all four functionals prefer that by 8 kJ/mol or more, since exact exchange favours it. Other singlet molecules are restricted and untested. r²SCAN has no exact exchange, and usually puts barriers too low. Spin–orbit coupling is left out, but for the levels of free O, OH and halogen atoms, which are from separate first-order PBE0 runs in our DFT code.", "CCSD(T)": "On restricted Hartree–Fock orbitals with a frozen core, in def2-TZVPP, plus MP2's change on going to def2-QZVPP. It isn't extrapolated to a complete basis. Transition metals' outer s and p shells, and the d shells of Ga to Br and In to I, are correlated in these valence bases with no counterpoise correction, which overbinds their saddles and complexes (by up to 26 kJ/mol, or 39%, in a few tests in MP2).", "thermal_terms": "Ideal gases at 1 bar, of rigid rotors with unscaled harmonic vibrations, each in one conformer. The entropy of modes under about 100 cm⁻¹ is damped by Grimme's formula. All the methods share these terms.", "rates": "Transition-state theory from the free reactants over each saddle, with Eckart's tunnelling. That is in series with their meeting, as hard spheres 5 Å across, and with the products' parting, by detailed balance with such a meeting (or for a single product, with its falling apart at kT/h). They're forward rates, in the limit of high pressure, with any complex in a steady state. An error of 10 kJ/mol changes one eightfold at 300 °C. The shared entropies' error can be tenfold too, and isn't in the spread."}, "known_errors": ["Against measurements on small molecules, ωB97M-V missed three of our five marks. Its reaction enthalpies are off by 7 kJ/mol on average (8%) in 27 cases with no transition metal, which passed, and by 20 (24%) in 14 with one, which missed. Its 16 rates of abstraction are off threefold on average, which passed. Its 12 other rates are off twentyfold, and their changes between like cases by 106%, which missed. The worst are its only two of transition metals: Ti(NMe2)4 with NH3 is ten million times too slow, for no known reason, and Fe(CO)4 with H2, which changes spin, 20,000 times too fast. Its 20 activation energies are off by 7 kJ/mol (42%), which missed. In that order CCSD(T), which lacks that Ti case, is off by 6%, 16%, elevenfold, eightfold and 21%. Four more cases have no calculated rate. Nearly all the rates are of silanes and germanes, and none is of Mo, W, Ru, Rh or Ir, nor of an exchange between centres, a silylation, an addition to an oxo or a transfer of O.", "In 47 random cases with a rate, most of them small, a separate search from other random starts gave one over ten times higher in 1 (2%), by 300,000 times, and over ten times lower in 2.", "DFT refines only the potential's lowest saddle for a stage, unless that fails. "], "molecules": {"MoOCl3": {"spin": "doublet", "reacting_bonds": ["Mo–Cl 2.24 Å, order 1.09"], "charges_e": ["Mo +0.76"], "dipole_D": 0.93, "symmetry_number": 1}, "Si2Cl6": {"spin": "singlet", "reacting_bonds": ["Si–Si 2.31 Å, order 0.90"], "charges_e": ["Si +0.24"], "dipole_D": 0.0, "symmetry_number": 6}, "MoO(SiCl3)Cl2": {"spin": "doublet", "reacting_bonds": ["Mo–Si 2.47 Å, order 0.96"], "charges_e": ["Mo +0.63"], "dipole_D": 1.23, "symmetry_number": 1}, "SiCl4": {"spin": "singlet", "reacting_bonds": ["Si–Cl 2.02 Å, order 1.25"], "charges_e": ["Si +0.34"], "dipole_D": 0.01, "symmetry_number": 12}}, "reaction_enthalpy_at_298_K_kJ_mol": {"ωB97M-V": -40.1, "PW6B95-D3(BJ)": -29.6, "PBE0-D3(BJ)": -26.6, "r²SCAN-D4": -21.3, "CCSD(T)": -36.3, "range": "18.8 kJ/mol, 61% of their mean size", "signs": "agree"}, "of_which_zero_point_kJ_mol": 1.0, "reaction_entropy_at_298_K_J_mol_K": -14.6, "ωB97M-V_reaction_free_energy_at_1_bar_kJ_mol": {"100 °C": -34.8, "200 °C": -33.7, "300 °C": -32.6, "400 °C": -31.5}, "paths": [{"whole_spin": "doublet", "tries": 240, "path": "The lowest found. A lower one may exist.", "stages": [{"saddle_between": "the reactants' complex and the products' complex, by descents in DFT", "imaginary_mode_cm-1": "101i", "enthalpy_over_the_free_reactants_at_298_K_kJ_mol": {"ωB97M-V": 164.9, "PW6B95-D3(BJ)": 143.6, "PBE0-D3(BJ)": 155.5, "r²SCAN-D4": 167.7, "range": "24.1 kJ/mol, 15% of their mean size", "signs": "agree"}, "of_which_zero_point_kJ_mol": 3.6, "entropy_at_298_K_J_mol_K": -214.7, "parting": ["Mo–Cl 2.43 Å, order 0.67", "Si–Si 2.64 Å, order 0.53"], "forming": ["Mo–Si 2.78 Å, order 0.38", "Si–Cl 2.33 Å, order 0.64"], "other_bonds_between_the_two": ["Mo–Cl 2.72 Å, order 0.34", "Mo–Si 3.01 Å, order 0.22"], "charge_on_the_first_reactants_atoms_e": -0.05, "spin_on_them": 0.97, "structure_Å": "Mo 0.00 0.00 0.00; Cl 0.89 1.99 0.59; Cl 2.11 -1.03 0.64; Cl -2.12 0.83 0.06; O 0.14 -0.22 -1.61; Cl -0.71 -3.96 2.30; Si -1.01 -2.32 1.16; Cl -0.69 -0.75 2.52; Cl -2.94 -2.35 0.59; Si 1.03 -2.80 -0.45; Cl 2.04 -2.41 -2.17; Cl 2.09 -4.16 0.63; Cl -0.53 -3.94 -1.22"}]}], "rates": {"°C": [100, 200, 300, 400], "log10_rate_constant_cm3_per_molecule_and_s": {"ωB97M-V": [-40.7, -35.6, -32.2, -29.8], "PW6B95-D3(BJ)": [-37.7, -33.2, -30.2, -28.1], "PBE0-D3(BJ)": [-39.4, -34.5, -31.3, -29.1], "r²SCAN-D4": [-41.1, -35.9, -32.4, -30.0], "range": [3.4, 2.7, 2.2, 1.9]}, "ωB97M-V_log10_chance_per_collision": [-31.0, -25.9, -22.6, -20.2], "ωB97M-V_limited_at_300_°C_by": "a saddle", "ωB97M-V_tunnelling_factor_at_the_highest_saddle": [1.0, 1.0, 1.0, 1.0]}, "run_times": ["search over shapes, conformers and spins, with the learned potential OrbMol-v2, 4 runs (5 to 8 atoms): 10 to 23 s each on 4 vCPUs (AMD EPYC, Intel Xeon).", "ωB97X-D3(BJ) relaxations and vibrations, and single points in four functionals, in PySCF, 2 runs (5 to 8 atoms): 859 to 4,095 s each on 16 vCPUs (AMD EPYC, Intel Xeon).", "ωB97X-D3(BJ) relaxations and vibrations, and single points in four functionals, in PySCF, 2 runs (5 to 8 atoms): 105 to 576 s each on 8 vCPUs (AMD EPYC).", "search for a reaction's path, with the learned potential OrbMol-v2, 2 runs (13 atoms): 424 to 533 s each on 16 vCPUs (AMD EPYC).", "ωB97X-D3(BJ) saddle search and vibrations, and single points in four functionals, in PySCF (13 atoms): 13,925 s on 32 vCPUs (AMD EPYC).", "CCSD(T) in a triple-zeta basis, and MP2 in that and a quadruple-zeta one, in PySCF, 2 runs (5 to 8 atoms): 1,049 to 1,452 s each on 16 vCPUs (AMD EPYC).", "CCSD(T) in a triple-zeta basis, and MP2 in that and a quadruple-zeta one, in PySCF (8 atoms): 8,628 s on 32 vCPUs (AMD EPYC).", "CCSD(T) in a triple-zeta basis, and MP2 in that and a quadruple-zeta one, in PySCF (5 atoms): 164 s on 8 vCPUs (AMD EPYC)."]}